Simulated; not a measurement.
{"property": "ideal shear strength", "host": "Zr", "host_structure": "hcp", "load": "shear on (0 0 0 1) along [1 -1 0 0]", "series": ["Ideal strengths of hcp Zr", "The ideal strength of hcp crystals in shear on (0 0 0 1) along [1 -1 0 0]"], "definition": "The crystal's (0 0 0 1) planes, whose normal is z, are sheared evenly towards [1 -1 0 0], which is x, with its atoms and the other five stresses relaxed. The ideal strength is the first peak of the true stress against the engineering strain, along a path that keeps the cell's periodicity and the symmetry that the load leaves. It is an upper bound for a crystal with no defects, and real ones usually fail far below it.", "method": "r²SCAN, PBEsol and RPBE each relaxed the crystal and followed its own path, in VASP 6.6.1 (a patched build), in a cell of 2 atoms with 8,232 k-points and Methfessel–Paxton smearing of 0.16 eV. All values are from plane waves to 600 eV and the PAW dataset Zr_sv_GW. Stresses were corrected for the basis's Pulay stress. An optimiser of ours relaxed whatever the load's symmetry leaves free, until what was left should change the stress by about 1% or 0.02 GPa, though a point, even the peak, can be some 6% high where the crystal is about to give way. The highest point was then nudged, within that symmetry, and relaxed again more tightly. A fall of under 2% or 0.12 GPa isn't counted as a peak. The peak is the highest calculated point, so its strain can be off by half a step, and its stress can be about 2% low. The runs had no spin, and at the highest stress a start from parallel moments found no lower state. r²SCAN's path was tested near its highest stress, and further back if it was unstable there. The test took the phonons by finite displacements (Phonopy), at the 16 wavevectors of a supercell of 32 atoms with 120 k-points, and long waves in every direction from the elastic constants under that stress. It misses instabilities at other wavevectors, and any that has healed by that strain. Wavevectors are in the conventional cell's reciprocal vectors. There is no spin–orbit coupling, zero-point motion or temperature.", "known_errors": "On the cases calculated so far, the main method missed its check against published measurements, most of them taken from abstracts or at second hand: a crystal's lowest limit in shear differed from the stress at an indenter's first pop-in by 38% (1.9 GPa) at the median of 22 crystals, and was the higher in 12, and the order was right in 83% of the pairs whose measurements differ by over 30%. In a sample of cases, a finer k-mesh with less smearing moved most peaks by under 1%, but several metals' by up to 7%. Where a curve pauses, the mesh can also decide whether that pause counts as the first peak, and so change the value severalfold. Single points in a second code, our DFT code, on the same structures gave most peak stresses within 2%, and all over 1 GPa within 6%. A metal's first slope is less certain than its peak. ", "peak_stress_GPa": {"r2SCAN": 3.84, "PBEsol": 2.55, "RPBE": 3.23}, "agreement": "The methods span 1.29 GPa, or 40% of their mean size.", "strain_at_the_peak_percent": {"r2SCAN": 17.5, "PBEsol": 16.1, "RPBE": 15.8}, "how_the_path_ends": {"r2SCAN, PBEsol and RPBE": "The stress passes through a smooth peak."}, "earlier_instability": "In r²SCAN no tested phonon or long wave is clearly unstable at a strain of 15.8%, where the stress is 98% of its highest.", "peak_stress_over_modulus_under_this_load_r2SCAN": 0.114, "unstrained_crystal": {"space_group": "P6_3/mmc (194)", "conventional_cell_to_which_the_indices_refer": {"r2SCAN": {"a_ang": 3.246, "c_ang": 5.153, "gamma": 120.0}, "PBEsol": {"a_ang": 3.187, "c_ang": 5.115, "gamma": 120.0}, "RPBE": {"a_ang": 3.262, "c_ang": 5.205, "gamma": 120.0}}, "modulus_under_this_load_from_the_elastic_constants_r2SCAN_GPa": 34, "the_same_from_a_parabola_through_the_path's_first_three_points_r2SCAN_GPa": 34, "structure_r2SCAN": {"cell_ang": [[2.811, 1.623, 0.0], [-2.811, 1.623, 0.0], [0.0, 0.0, 5.153]], "atoms_ang": ["Zr -0.937 1.623 1.288", "Zr 0.937 1.623 3.864"]}}, "path_r2SCAN": {"columns": ["strain_percent", "stress_GPa", "energy_meV_per_atom", "volume_change_percent", "strain_along_z_percent", "the_Zr–Zr_bond_that_stretches_most_ang"], "rows": ["0.0 | 0.0 | 0.0 | 0.0 | 0.0 | 3.186", "1.4 | 0.47 | 0.5 | 0.0 | 0.0 | 3.207", "3.5 | 1.15 | 3.0 | -0.1 | 0.0 | 3.241", "7.0 | 2.17 | 11.6 | -0.2 | 0.1 | 3.3", "10.5 | 2.96 | 24.9 | -0.4 | 0.2 | 3.376", "14.0 | 3.58 | 41.7 | -0.6 | 0.3 | 3.46", "15.8 | 3.77 | 51.1 | -0.8 | 0.4 | 3.508", "17.5 | 3.84 | 61.0 | -0.9 | 0.4 | 3.559", "19.2 | 3.74 | 70.7 | -1.1 | 0.5 | 3.614", "21.0 | 3.28 | 79.8 | -1.2 | 0.5 | 3.684"]}, "tests_of_stability_r2SCAN": {"columns": ["strain_percent", "lowest_phonon", "stiffness_of_the_softest_long_wave_GPa"], "rows": ["15.8 | 1.19 THz at q = (0.5, -0.5, 0) | 7.9"]}, "path_PBEsol_strain_percent_and_stress_GPa": "0.0 0.0; 1.4 0.31; 3.5 0.77; 7.0 1.54; 10.5 2.15; 14.0 2.49; 16.1 2.55; 17.5 2.52; 18.4 2.48; 19.2 2.4; 21.0 2.01", "path_RPBE_strain_percent_and_stress_GPa": "0.0 0.0; 1.4 0.4; 3.5 0.98; 7.0 1.86; 10.5 2.61; 14.0 3.12; 15.8 3.23; 17.5 3.19; 21.0 1.97", "at_the_highest_stress_r2SCAN": {"space_group": "C2/m (12)", "stresses_xx_yy_zz_yz_xz_xy_GPa_tension_positive": [-0.01, 0.0, -0.01, 0.0, 3.84, 0.0], "bonds_in_the_cell_with_their_lengths_unstrained_and_here_ang": ["1 Zr–Zr: 3.19 to 3.56", "2 Zr–Zr: 3.19 to 3.30", "4 Zr–Zr: 3.25 to 3.23", "2 Zr–Zr: 3.25 to 3.22", "2 Zr–Zr: 3.19 to 3.07", "1 Zr–Zr: 3.19 to 3.01"], "structure": {"cell_ang": [[2.797, 1.609, 0.0], [-2.797, 1.609, 0.0], [0.902, 0.0, 5.175]], "atoms_ang": ["Zr -0.770 1.609 1.293", "Zr 1.672 1.609 3.882"]}}, "run_times": ["r²SCAN relaxation of the crystal, in VASP (2 atoms): 543 s on 16 vCPUs (AMD EPYC).", "r²SCAN relaxations along the path, in VASP, 5 runs (2 atoms): 659 to 2,024 s each on 16 vCPUs (AMD EPYC, Intel Xeon).", "r²SCAN single point at the peak, and a trial of moments, in VASP (2 atoms): 1,525 s on 16 vCPUs (AMD EPYC).", "r²SCAN phonons and stiffness of the unstrained crystal, in VASP (36 atoms): 6,465 s on 32 vCPUs (AMD EPYC).", "r²SCAN phonons and stiffness of the strained crystal, in VASP (32 atoms): 13,782 s on 32 vCPUs (AMD EPYC).", "PBEsol relaxation of the crystal, in VASP (2 atoms): 96 s on 16 vCPUs (Intel Xeon).", "PBEsol relaxations along the path, in VASP, 2 runs (2 atoms): 582 to 1,473 s each on 16 vCPUs (Intel Xeon).", "RPBE relaxation of the crystal, in VASP (2 atoms): 95 s on 16 vCPUs (AMD EPYC).", "RPBE relaxations along the path, in VASP, 3 runs (2 atoms): 339 to 1,450 s each on 16 vCPUs (AMD EPYC, Intel Xeon)."]}